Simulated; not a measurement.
{"material": "amorphous Si₇₁La₂₁Ti₈ oxide", "family": "silicate, aluminate and oxynitride glasses", "design": {"Al": 0, "Mg": 0, "Sr": 0, "La": 21, "Y": 0, "Sc": 0, "Ta": 0, "Ti": 8, "nitrogen": 0}, "nominal_atomic_percent": {"Si": 24.52, "La": 7.25, "Ti": 2.76, "O": 65.46}, "method": "One small cell of this glass, which a learned potential quenched from the melt. r²SCAN in the DFT code relaxed the atoms without spin, in a cell whose volume the potential had set, and HSE06 was run on the result. A gap lies between a cell's highest filled and lowest empty levels at Γ, so tail and defect states count. The formation energy is from the elements' crystals and O₂ and N₂ molecules, with no correction. The quench is many orders of magnitude faster than any real melt's, and the glass has no hydrogen or pores, so a deposited film may be denser or lighter. This composition may crystallise or unmix when it is really melted.", "check_against_measurements": "None of these values has been checked against measurements.", "atoms_in_the_cell": {"La": 6, "O": 53, "Si": 20, "Ti": 2}, "shows_crystalline_order": false, "formation_energy_ev_per_atom": -3.115, "r2scan_gap_ev": 3.763, "hse06_gap_ev": 5.101, "relaxation": {"converged": true, "steps": 16, "energy_change_ev": -0.169, "largest_force_left_ev_per_angstrom": 0.027}, "structure_from_the_learned_potential": {"cubic_cell_side_angstrom": 10.711, "positions_angstrom": {"La": [[1.859, 0.596, 10.146], [0.57, 1.835, 3.145], [7.678, 9.78, 3.314], [1.658, 7.668, 5.033], [10.495, 5.841, 1.855], [5.368, 7.133, 3.923]], "O": [[7.296, 2.928, 4.202], [9.704, 7.867, 8.495], [2.151, 2.306, 1.147], [3.557, 4.516, 1.97], [6.062, 5.047, 5.263], [0.346, 0.181, 1.304], [3.806, 6.395, 9.236], [5.336, 8.806, 10.155], [7.792, 3.678, 9.558], [0.358, 6.363, 6.771], [2.041, 6.627, 2.897], [2.08, 9.051, 9.835], [4.787, 1.403, 3.358], [4.36, 0.289, 5.701], [0.499, 8.282, 1.028], [8.749, 5.67, 0.422], [9.761, 2.761, 8.15], [7.634, 3.495, 6.801], [6.847, 1.154, 1.897], [3.346, 8.311, 1.228], [0.88, 3.727, 6.564], [1.84, 6.39, 0.171], [7.659, 7.25, 3.721], [10.227, 6.918, 3.936], [1.269, 4.215, 3.245], [0.009, 1.411, 6.041], [3.89, 8.339, 5.492], [9.451, 10.652, 4.476], [3.21, 4.054, 10.195], [9.037, 5.34, 8.009], [8.664, 5.027, 4.853], [5.75, 8.618, 2.123], [1.443, 1.695, 8.286], [2.354, 1.239, 4.255], [5.235, 9.554, 7.586], [8.846, 9.247, 1.496], [6.946, 4.069, 1.394], [3.713, 5.358, 4.322], [6.203, 9.178, 5.062], [0.727, 9.495, 5.811], [7.556, 9.358, 8.901], [6.142, 5.56, 10.147], [4.102, 2.844, 5.545], [2.771, 5.569, 6.552], [1.392, 5.108, 8.763], [5.103, 4.766, 7.713], [9.986, 9.996, 9.888], [9.447, 3.059, 2.216], [6.105, 7.211, 8.172], [4.753, 2.458, 0.876], [4.492, 10.674, 1.061], [8.725, 7.278, 6.153], [9.376, 10.242, 7.261]], "Si": [[0.377, 2.355, 7.304], [1.998, 8.038, 0.349], [7.398, 4.103, 5.313], [4.916, 9.525, 5.987], [9.142, 9.396, 8.614], [2.601, 5.122, 3.145], [10.243, 10.553, 5.893], [8.815, 6.645, 4.642], [3.854, 1.442, 4.716], [5.321, 5.933, 8.808], [10.21, 9.616, 0.79], [8.533, 3.798, 8.13], [1.372, 5.12, 7.165], [3.378, 3.313, 0.916], [9.58, 6.709, 7.406], [6.069, 8.751, 8.708], [7.463, 4.8, 0.013], [4.778, 9.054, 0.93], [5.203, 1.228, 1.815], [2.605, 5.474, 9.759]], "Ti": [[7.719, 2.814, 2.413], [4.342, 4.552, 6.022]]}}, "structure_relaxed_by_dft": {"cubic_cell_side_angstrom": 10.711, "positions_angstrom": {"La": [[1.932, 0.643, 10.124], [0.589, 1.907, 3.075], [7.683, 9.759, 3.265], [1.653, 7.663, 5.143], [10.476, 6.064, 1.829], [5.302, 7.107, 3.827]], "O": [[7.23, 2.951, 4.201], [9.7, 7.824, 8.528], [2.167, 2.328, 1.189], [3.52, 4.61, 1.963], [6.054, 5.1, 5.247], [0.425, 0.187, 1.269], [3.822, 6.386, 9.224], [5.331, 8.911, 10.085], [7.735, 3.677, 9.549], [0.365, 6.326, 6.827], [2.152, 6.721, 3.015], [2.155, 9.082, 9.772], [4.749, 1.299, 3.418], [4.105, 0.155, 5.669], [0.614, 8.313, 0.999], [8.784, 5.656, 0.385], [9.683, 2.702, 8.15], [7.601, 3.521, 6.783], [6.8, 1.102, 1.917], [3.418, 8.275, 1.163], [0.807, 3.712, 6.596], [1.884, 6.404, 0.151], [7.619, 7.247, 3.745], [10.213, 6.97, 3.976], [1.16, 4.344, 3.094], [10.649, 1.421, 6.004], [3.919, 8.197, 5.536], [9.401, 10.574, 4.496], [3.252, 4.031, 10.222], [9.022, 5.308, 8.025], [8.65, 5.032, 4.825], [5.8, 8.615, 2.045], [1.373, 1.663, 8.267], [2.35, 1.667, 4.36], [5.287, 9.583, 7.513], [8.976, 9.144, 1.519], [6.96, 4.115, 1.397], [3.656, 5.191, 4.367], [6.114, 9.206, 4.948], [0.792, 9.574, 5.745], [7.583, 9.36, 8.876], [6.162, 5.608, 10.159], [4.353, 2.77, 5.684], [2.78, 5.479, 6.624], [1.406, 5.034, 8.815], [5.161, 4.771, 7.72], [10.012, 9.973, 9.888], [9.324, 2.859, 2.205], [6.104, 7.236, 8.172], [4.759, 2.491, 1.001], [4.447, 10.678, 1.071], [8.735, 7.264, 6.179], [9.45, 10.193, 7.269]], "Si": [[0.305, 2.322, 7.294], [2.077, 8.058, 0.266], [7.377, 4.127, 5.295], [4.872, 9.472, 5.937], [9.177, 9.366, 8.62], [2.555, 5.16, 3.16], [10.24, 10.548, 5.87], [8.791, 6.657, 4.659], [3.853, 1.474, 4.785], [5.346, 5.948, 8.805], [10.279, 9.617, 0.781], [8.486, 3.773, 8.125], [1.365, 5.069, 7.212], [3.388, 3.348, 0.975], [9.573, 6.675, 7.427], [6.09, 8.787, 8.661], [7.476, 4.814, 0.007], [4.81, 9.076, 0.886], [5.166, 1.196, 1.87], [2.638, 5.447, 9.77]], "Ti": [[7.623, 2.79, 2.412], [4.379, 4.517, 6.036]]}}, "run_times": ["a learned potential's quench at 7 K/ps in LAMMPS, 4 melts to a run, 4 runs (397 to 402 atoms): 3,280 to 4,362 s each on 4 vCPUs (AMD EPYC).", "a learned potential's quench of 6 small cells in LAMMPS (81 atoms): 201 s on 4 vCPUs (AMD EPYC).", "r²SCAN relaxation, 6 runs (81 atoms): 50 to 70 s each on 16 vCPUs (AMD EPYC, Intel Xeon).", "r²SCAN single point, 6 runs (81 atoms): 11 to 20 s each on 16 vCPUs (AMD EPYC, Intel Xeon).", "HSE06 single point, 6 runs (81 atoms): 19 to 30 s each on 16 vCPUs (AMD EPYC)."]}